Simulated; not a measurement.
{"material": "Fd-3m LaRh₂(100) on P2₁/c La₂Si₂O₇(011)", "family": "metals on semiconductors and insulators", "design": {"substrate": "La2Si2O7", "film": "LaRh2", "fit": 1}, "method": "One abrupt interface between two stoichiometric slabs in vacuum, at 0 K, with the film strained to the substrate. Indices are on the axes of each space group's standard setting. Each crystal was relaxed beforehand in r²SCAN+rVV10 in VASP. The learned potential PET-MAD ranked its faces and endings, and with D3 chose the arrangement, and but for magnetic metals and some other magnets set the film's thinning and inner displacements and each slab's far face, which DFT holds as they are. r²SCAN+rVV10 in our DFT code (PAW, 480 eV, dipole correction) relaxed up to 6 Å on each side of the interface, and the same atoms of each slab alone, for up to three pairs of endings. The values are those of the pair with the highest work of separation less the cost of its two cuts, which is the potential's less what the bare slabs gain in DFT. Band edges are those of the unstrained bulk crystals in HSE06, plus any spin–orbit shift from r²SCAN in VASP, lined up by the atoms' potentials in each slab's middle, and followed to the interface along any field there.", "check_against_measurements": {"summary": "The barriers were compared with published measurements on 249 pairs, whatever face was measured and with a pair's two barriers related by its measured gap, and were 0.45 eV off for electrons and 0.53 for holes (root mean square), with the largest misses on wide gaps. Their differences between two substrates under one metal beat predicting none, though for electrons only narrowly without the gaps of over 5 eV, but those between two metals on one substrate didn't: they were 0.44 eV off against 0.38, though 70% of those measured at 0.2 eV or more had the right sign. The works were compared with those of 62 pairs, mostly from liquid drops on ceramics or glass and then raised by 28% (the median by which the solid metals' calculated surface energies exceed their liquids' measured surface tensions), and were 0.76 J/m² too high on average, most of all on nitrides, SiC and diamond, and their differences were worse than predicting none (1.04 against 0.54 J/m²). The dipole is unchecked. Where two metals' barriers were calculated to differ by 0.65 eV or more, the measured difference was typically a third of that, so a ranking of metals is the calculation's, and may not hold in real contacts. The 25 electron barriers that were calculated at 0.6 eV or less, with 1.5 eV or more for holes, were 0.5 eV too low on average. About a fifth of the library was added after this comparison: most of its magnets, ordered alloys and semimetals, every crystal of over 24 atoms, and those with Pr, Nd or a noble gas. Eleven electron barriers with those metals, seven of them Cr's, were then 0.77 eV off, or 0.43 without Cr on BN, which was 2.2 eV too low. Three more were stopped unfinished.", "properties": {"electron barrier": {"bar": "missed, with an error in a change of substrate of 0.63 eV, against a bar of 0.40 and 1.31 for predicting no change", "least_change_taken_as_resolved": "0.65 eV"}, "hole barrier": {"bar": "missed, with an error in a change of substrate of 0.80 eV, against a bar of 0.40 and 1.71 for predicting no change", "least_change_taken_as_resolved": "0.8 eV"}}, "failed": {"a barrier's change between two metals on one substrate": "an error of 0.44 eV, against a bar of 0.40 and 0.38 for predicting no change", "work of separation": "an error in a change of 1.04 J/m², against a bar of 0.45 and 0.54 for predicting no change"}}, "known_limit": "Against measurements of liquid metals on crystals with a gap, this method's works of separation did worse than predicting no change. They are those of ideal, clean faces, and can be many times the measured ones, above all on diamond, SiC and nitrides.", "warnings": ["Only those faces of La₂Si₂O₇ that have small cells were tried, so it may have one of lower energy.", "Nothing tests how far the two crystals would react in time, or whether this interface could be grown. Other faces, endings or oxygen contents can give very different values."], "caution": "Some of these results are doubtful; see the notes after them.", "substrate": {"formula": "La2Si2O7", "space_group": "P2_1/c", "lattice_lengths_A": [5.424, 8.746, 14.177], "face": "(011)", "cells_in_the_ending": 1, "outer_planes_before_relaxing": "La, La at 0.4 Å, O₂ at 0.9 Å, O₃ at 1.4 Å (the cut goes through a plane of La₂O, and leaves it partly filled, with La)", "on_the_relaxed_bare_face": "each element's outermost atom lies at a depth of 0.0 Å for La, 0.2 Å for O and 1.2 Å for Si", "hse06_gap_eV": 6.95, "r2scan_rvv10_gap_without_spin_orbit_coupling_eV": 5.57, "spin_orbit_coupling_included": true, "bare_ionisation_energy_eV": 5.21, "bare_electron_affinity_eV": -1.74}, "film": {"formula": "LaRh2", "space_group": "Fd-3m", "lattice_lengths_A": [7.628, 7.628, 7.628], "face": "(100)", "cells_in_the_ending": 1, "outer_planes_before_relaxing": "La, Rh₂ at 1.0 Å, La at 1.9 Å, Rh₂ at 2.9 Å", "on_the_relaxed_bare_face": "each element's outermost atom lies at a depth of 0.0 Å for La and 1.1 Å for Rh", "note": "The lattice lengths are the unstrained crystal's, and the bare levels the strained film's.", "bare_work_function_eV": 2.58}, "fit": "3 cells of LaRh₂(100) on 1 of La₂Si₂O₇(011), with [011] along [100], in 85.6 Å² and 195 atoms; the film is strained by +0.6% and −2.5% in the plane and +1.4% along its normal", "values": {"electron_barrier_eV": 2.25, "hole_barrier_eV": 4.69, "work_of_separation_J_per_m2": 1.95, "shortest_distance_across_A": 2.43, "interface_dipole_eV": 2.06}, "standard_errors": {"electron_barrier_eV": 0.09, "hole_barrier_eV": 0.09, "interface_dipole_eV": 0.09}, "definitions": {"electron_barrier_eV": "The substrate's conduction edge less the Fermi level.", "hole_barrier_eV": "The Fermi level less the substrate's valence edge.", "work_of_separation_J_per_m2": "The energy to part the interface into two relaxed slabs, with the film still strained.", "shortest_distance_across_A": "The shortest distance between an atom of the substrate and one of the film.", "interface_dipole_eV": "How far joining raises the film's levels against the substrate's, from where a common vacuum level puts them.", "standard_errors": "Rough allowances for tied endings, a field in a slab, charge in r²SCAN's bands or a semimetal's gap on the k-mesh. They aren't statistical, and leave out the method's own error."}, "search": ["the learned potential PET-MAD, with D3's dispersion, relaxed 32 placings of 3 pairs of endings, and has a work of separation of 2.06 J/m² for this one", "La₂Si₂O₇ ends, before relaxing and in one cell of its face, in La, La at 0.4 Å, O₂ at 0.9 Å, O₃ at 1.4 Å (the cut goes through a plane of La₂O, and leaves it partly filled, with La)", "LaRh₂ ends, before relaxing and in one cell of its face, in La, Rh₂ at 1.0 Å, La at 1.9 Å, Rh₂ at 2.9 Å"], "other_endings": ["in the same DFT with LaRh₂ ending in Rh, La at 1.0 Å, Rh₂ at 1.9 Å, La at 2.9 Å (the cut goes through a plane of Rh₂, and leaves it partly filled, with Rh), which ranks 0.16 J/m² behind: electron barrier 2.48 eV, hole barrier 4.46 eV, dipole +2.51 eV and work of separation 1.96 J/m², with a bare work function of 3.26 eV for LaRh₂ and Rh–O nearest across (its joined cell's furthest atom, of La, moved 2.23 Å; less sure, for a field in a slab, states deep in a bare slab's gap, a rearranged joined cell and the start of a reaction or of mixing)", "in the same DFT with LaRh₂ ending in Rh₂, La at 1.0 Å, Rh₂ at 1.9 Å, La at 2.9 Å, which ranks 0.43 J/m² behind: electron barrier 2.69 eV, hole barrier 4.26 eV, dipole +3.05 eV and work of separation 1.58 J/m², with a bare work function of 4.00 eV for LaRh₂ and Rh–O nearest across (its joined cell's furthest atom, of La, moved 2.73 Å; less sure, for a field in a slab, states deep in a bare slab's gap, a rearranged joined cell and the start of a reaction or of mixing)"], "bonding": "shortest distance across 2.43 Å (La–O, the film's atom first); contacts within 1.17 times their covalent radii and 0.7 Å of both atoms' shortest: La–O 10.5 per nm² at 2.43–3.08 Å, Rh–La 7.0 per nm² at 2.50–3.67 Å", "structure": {"cell_A": [[5.424, 0.0, 0.0], [-0.094, 15.782, 0.0], [0.0, 0.0, 48.0]], "symbols": "La La O O O O O La O Si O O Si O Si Si O O O La O O O O La O O O Si Si O Si O O Si O La O O O O O La La La La O O O O O La O Si O O Si O Si Si O O O La O O O O La O O O Si Si O Si O O Si O La O O O O O La La La La O O O O O La O Si O O Si O Si Si O O O La O O O O La O O O Si Si O Si O O Si O La O O O O O La La Rh Rh La Rh Rh La Rh Rh La Rh Rh La Rh Rh La Rh Rh La Rh Rh La Rh Rh La Rh Rh La Rh Rh La Rh Rh La Rh Rh La Rh Rh La Rh Rh La Rh Rh La Rh Rh La Rh Rh La Rh Rh La Rh Rh La Rh Rh La Rh Rh La", "substrate_atoms": 132, "positions_from_the_learned_potential_A": [[4.16, 8.81, 6.54], [4.36, 2.79, 6.74], [2.6, 10.46, 6.76], [-0.06, 10.71, 7.12], [1.25, 2.45, 6.97], [4.0, 0.8, 7.36], [0.51, 7.66, 7.2], [3.93, 12.67, 7.75], [2.92, 4.25, 7.94], [1.4, 10.67, 7.85], [3.04, 7.55, 8.06], [0.16, 4.46, 8.01], [1.49, 3.54, 8.15], [5.3, 14.54, 8.42], [1.48, 7.85, 8.49], [4.06, 15.57, 8.61], [1.75, 12.05, 8.58], [2.79, 14.56, 8.74], [1.4, 9.43, 8.92], [4.2, 5.78, 9.39], [1.45, 2.93, 9.69], [1.0, 6.94, 9.72], [4.53, 12.32, 9.84], [4.27, 0.71, 9.95], [1.28, 13.65, 10.33], [3.96, 10.02, 10.91], [2.75, 4.85, 11.08], [3.74, 7.36, 11.16], [1.52, 3.78, 11.08], [4.14, 11.61, 11.22], [0.16, 4.64, 11.36], [4.21, 0.27, 11.5], [-0.08, 15.01, 11.85], [2.79, 12.22, 11.89], [3.97, 8.76, 11.9], [2.75, 15.26, 11.93], [1.4, 6.82, 12.05], [-0.04, 11.92, 12.22], [1.87, 2.88, 12.37], [4.5, 1.54, 12.46], [5.34, 8.67, 12.79], [2.75, 8.84, 13.0], [4.08, 3.81, 13.19], [1.36, 0.88, 13.35], [4.07, 13.66, 13.63], [1.35, 10.73, 13.79], [2.68, 5.7, 13.98], [0.09, 5.87, 14.18], [0.93, 13.0, 14.52], [3.55, 11.66, 14.61], [0.04, 2.62, 14.76], [4.02, 7.72, 14.92], [2.58, 15.06, 15.05], [1.45, 5.78, 15.08], [2.63, 2.32, 15.09], [-0.01, 15.32, 15.13], [1.21, 14.27, 15.47], [5.3, 9.88, 15.58], [1.28, 2.92, 15.77], [3.94, 10.74, 15.88], [1.74, 7.15, 15.88], [2.71, 9.69, 15.99], [1.45, 4.51, 16.08], [4.11, 0.99, 16.57], [1.22, 13.83, 17.04], [0.89, 2.11, 17.11], [4.54, 7.59, 17.15], [4.11, 11.64, 17.22], [1.32, 8.71, 17.69], [3.98, 5.18, 18.18], [2.71, 0.0, 18.27], [3.69, 2.54, 18.38], [1.39, 14.73, 18.38], [4.15, 6.77, 18.49], [0.03, 15.59, 18.68], [4.12, 11.21, 18.78], [5.34, 10.16, 19.13], [2.79, 7.38, 19.17], [3.97, 3.91, 19.18], [2.75, 10.42, 19.21], [1.4, 1.97, 19.33], [5.38, 7.08, 19.5], [1.78, 13.81, 19.65], [4.4, 12.47, 19.74], [5.34, 3.82, 20.07], [2.75, 3.99, 20.28], [3.98, 14.75, 20.47], [1.26, 11.81, 20.63], [4.07, 8.82, 20.91], [1.35, 5.88, 21.07], [2.68, 0.85, 21.26], [0.09, 1.02, 21.46], [0.93, 8.15, 21.8], [3.55, 6.81, 21.89], [-0.05, 13.55, 22.04], [4.02, 2.88, 22.2], [2.58, 10.21, 22.33], [1.45, 0.93, 22.34], [2.52, 13.23, 22.39], [-0.01, 10.49, 22.31], [1.19, 9.45, 22.71], [5.28, 5.07, 22.9], [1.17, 13.84, 23.08], [3.91, 5.91, 23.17], [1.69, 2.33, 23.09], [2.69, 4.85, 23.18], [1.36, 15.44, 23.35], [4.03, 11.9, 23.77], [1.04, 9.1, 24.27], [0.77, 13.04, 24.42], [4.46, 2.89, 24.58], [4.0, 6.68, 24.62], [1.26, 3.95, 24.84], [4.19, 0.39, 25.24], [2.58, 10.85, 25.62], [3.51, 13.51, 25.38], [1.26, 9.9, 25.66], [3.91, 1.93, 25.74], [-0.01, 10.83, 26.05], [4.06, 6.13, 26.16], [5.37, 5.22, 26.43], [2.33, 2.17, 26.04], [3.95, 14.84, 26.16], [2.79, 5.19, 26.52], [1.47, 12.89, 26.7], [4.68, 2.17, 27.16], [1.58, 8.79, 26.77], [4.13, 7.31, 27.28], [5.28, 14.66, 27.07], [2.75, 15.0, 27.25], [1.32, 6.75, 27.82], [1.26, 0.95, 27.79], [4.38, 5.46, 41.46], [4.38, 2.81, 41.46], [1.64, 6.78, 41.05], [2.97, 4.14, 39.72], [0.37, 4.14, 39.71], [4.36, 6.77, 38.83], [1.67, 2.8, 37.82], [1.66, 5.47, 37.81], [4.38, 4.14, 36.86], [0.3, 6.77, 35.86], [3.01, 6.77, 35.86], [1.67, 4.14, 34.91], [4.37, 5.48, 33.87], [4.36, 2.84, 33.89], [1.6, 6.7, 32.93], [3.0, 4.22, 31.92], [0.24, 4.14, 31.89], [4.25, 7.08, 30.84], [1.78, 2.87, 30.0], [1.49, 5.57, 30.04], [3.91, 3.97, 28.63], [4.41, 0.2, 41.46], [4.32, 13.33, 41.46], [1.67, 1.52, 41.05], [2.9, 14.66, 39.72], [0.3, 14.66, 39.71], [4.39, 1.51, 38.83], [1.61, 13.32, 37.82], [1.69, 0.21, 37.81], [4.31, 14.66, 36.86], [0.33, 1.51, 35.86], [3.04, 1.51, 35.86], [1.6, 14.66, 34.91], [4.39, 0.19, 33.93], [4.37, 13.31, 33.92], [1.67, 1.54, 33.01], [2.93, 14.65, 32.04], [0.19, 14.57, 32.03], [4.41, 1.56, 31.14], [1.54, 13.18, 30.1], [1.57, 0.22, 30.24], [3.96, 14.29, 29.37], [4.35, 10.72, 41.46], [4.35, 8.07, 41.46], [1.61, 12.04, 41.05], [2.94, 9.4, 39.72], [0.33, 9.4, 39.71], [4.33, 12.03, 38.83], [1.64, 8.06, 37.82], [1.63, 10.73, 37.81], [4.35, 9.4, 36.86], [0.26, 12.03, 35.86], [2.98, 12.03, 35.86], [1.64, 9.4, 34.91], [4.42, 10.71, 33.96], [4.29, 8.08, 33.95], [1.91, 12.04, 32.86], [3.04, 9.44, 32.02], [0.4, 9.31, 32.18], [4.86, 11.39, 30.82], [1.61, 8.3, 30.15], [2.54, 10.8, 29.5], [3.75, 9.69, 27.55]], "relaxed_positions_A": [[4.16, 8.81, 6.54], [4.36, 2.79, 6.74], [2.6, 10.46, 6.76], [-0.06, 10.71, 7.12], [1.25, 2.45, 6.97], [4.0, 0.8, 7.36], [0.51, 7.66, 7.2], [3.93, 12.67, 7.75], [2.92, 4.25, 7.94], [1.4, 10.67, 7.85], [3.04, 7.55, 8.06], [0.16, 4.46, 8.01], [1.49, 3.54, 8.15], [5.3, 14.54, 8.42], [1.48, 7.85, 8.49], [4.06, 15.57, 8.61], [1.75, 12.05, 8.58], [2.79, 14.56, 8.74], [1.4, 9.43, 8.92], [4.2, 5.78, 9.39], [1.45, 2.93, 9.69], [1.0, 6.94, 9.72], [4.53, 12.32, 9.84], [4.27, 0.71, 9.95], [1.28, 13.65, 10.33], [3.96, 10.02, 10.91], [2.75, 4.85, 11.08], [3.74, 7.36, 11.16], [1.52, 3.78, 11.08], [4.14, 11.61, 11.22], [0.16, 4.64, 11.36], [4.21, 0.27, 11.5], [-0.08, 15.01, 11.85], [2.79, 12.22, 11.89], [3.97, 8.76, 11.9], [2.75, 15.26, 11.93], [1.4, 6.82, 12.05], [-0.04, 11.92, 12.22], [1.87, 2.88, 12.37], [4.5, 1.54, 12.46], [5.34, 8.67, 12.79], [2.75, 8.84, 13.0], [4.08, 3.81, 13.19], [1.36, 0.88, 13.35], [4.07, 13.66, 13.63], [1.35, 10.73, 13.79], [2.68, 5.7, 13.98], [0.09, 5.87, 14.18], [0.93, 13.0, 14.52], [3.55, 11.66, 14.61], [0.04, 2.62, 14.76], [4.02, 7.72, 14.92], [2.58, 15.06, 15.05], [1.45, 5.78, 15.08], [2.63, 2.32, 15.09], [-0.01, 15.32, 15.13], [1.21, 14.27, 15.47], [5.3, 9.88, 15.58], [1.28, 2.92, 15.77], [3.94, 10.74, 15.88], [1.74, 7.15, 15.88], [2.71, 9.69, 15.99], [1.45, 4.51, 16.08], [4.11, 0.99, 16.57], [1.22, 13.83, 17.04], [0.89, 2.11, 17.11], [4.54, 7.59, 17.15], [4.11, 11.64, 17.22], [1.32, 8.71, 17.69], [3.98, 5.18, 18.18], [2.71, 0.0, 18.27], [3.69, 2.54, 18.38], [1.39, 14.73, 18.38], [4.15, 6.77, 18.49], [0.03, 15.59, 18.68], [4.12, 11.21, 18.78], [5.34, 10.16, 19.13], [2.79, 7.38, 19.17], [3.97, 3.91, 19.18], [2.75, 10.42, 19.21], [1.4, 1.97, 19.33], [5.38, 7.08, 19.5], [1.78, 13.81, 19.65], [4.4, 12.47, 19.74], [5.34, 3.82, 20.07], [2.75, 3.99, 20.28], [3.98, 14.75, 20.47], [1.26, 11.81, 20.63], [4.07, 8.82, 20.91], [1.35, 5.88, 21.07], [2.68, 0.85, 21.26], [0.09, 1.02, 21.46], [0.93, 8.15, 21.8], [3.55, 6.81, 21.89], [-0.05, 13.55, 22.04], [4.02, 2.88, 22.2], [2.58, 10.21, 22.33], [1.45, 0.93, 22.35], [2.52, 13.23, 22.38], [-0.01, 10.48, 22.33], [1.2, 9.44, 22.72], [5.29, 5.1, 22.92], [1.18, 13.85, 23.08], [3.91, 5.92, 23.19], [1.7, 2.33, 23.1], [2.69, 4.85, 23.18], [1.36, 15.45, 23.36], [4.02, 11.9, 23.78], [1.07, 9.05, 24.28], [0.77, 13.05, 24.42], [4.48, 2.88, 24.52], [3.94, 6.72, 24.63], [1.27, 3.97, 24.86], [4.18, 0.39, 25.26], [2.57, 10.85, 25.6], [3.48, 13.52, 25.37], [1.26, 9.89, 25.66], [3.95, 1.95, 25.72], [-0.03, 10.83, 25.98], [4.06, 6.15, 26.17], [5.42, 5.31, 26.38], [2.39, 2.22, 26.09], [3.93, 14.83, 26.16], [2.81, 5.17, 26.55], [1.45, 12.87, 26.68], [4.8, 2.26, 27.07], [1.54, 8.85, 26.85], [4.09, 7.33, 27.3], [5.27, 14.63, 27.07], [2.75, 14.99, 27.27], [1.34, 6.77, 27.89], [1.25, 0.92, 27.7], [4.38, 5.43, 41.49], [4.38, 2.78, 41.49], [1.64, 6.75, 41.08], [2.97, 4.11, 39.75], [0.37, 4.11, 39.75], [4.36, 6.74, 38.86], [1.68, 2.77, 37.85], [1.66, 5.44, 37.84], [4.38, 4.11, 36.89], [0.3, 6.74, 35.89], [3.01, 6.74, 35.89], [1.67, 4.11, 34.94], [4.36, 5.45, 33.92], [4.36, 2.82, 33.91], [1.61, 6.71, 32.99], [3.0, 4.25, 31.95], [0.28, 4.14, 31.96], [4.25, 7.01, 30.89], [1.81, 2.83, 30.07], [1.46, 5.49, 30.04], [3.84, 3.91, 28.62], [4.41, 0.17, 41.49], [4.32, 13.3, 41.49], [1.68, 1.49, 41.08], [2.91, 14.63, 39.75], [0.31, 14.63, 39.75], [4.39, 1.48, 38.86], [1.61, 13.29, 37.85], [1.69, 0.18, 37.84], [4.32, 14.63, 36.89], [0.33, 1.48, 35.89], [3.04, 1.48, 35.89], [1.61, 14.63, 34.94], [4.4, 0.16, 33.94], [4.36, 13.28, 33.94], [1.7, 1.51, 33.05], [2.91, 14.58, 32.12], [0.18, 14.56, 32.06], [4.46, 1.57, 31.22], [1.54, 13.2, 30.14], [1.63, 0.2, 30.31], [3.97, 14.37, 29.4], [4.35, 10.69, 41.49], [4.35, 8.04, 41.49], [1.61, 12.01, 41.08], [2.94, 9.37, 39.75], [0.34, 9.37, 39.75], [4.33, 12.0, 38.86], [1.64, 8.03, 37.85], [1.63, 10.71, 37.84], [4.35, 9.37, 36.89], [0.27, 12.0, 35.89], [2.98, 12.0, 35.89], [1.64, 9.37, 34.94], [4.4, 10.68, 33.97], [4.32, 8.05, 33.96], [1.83, 11.98, 32.94], [3.04, 9.41, 32.01], [0.39, 9.29, 32.14], [4.79, 11.45, 30.85], [1.6, 8.29, 30.07], [2.5, 10.82, 29.53], [3.78, 9.72, 27.56]], "largest_force_eV_per_A": 0.066}, "notes_on_the_results": {"warnings": ["The slab of La₂Si₂O₇ carries a field, by which its levels are put 0.62 eV lower at the interface than in its middle. The values are less sure for that.", "Alone, the slab of La₂Si₂O₇ has states deep in its gap, as a face that isn't fully reconstructed does. Its bare levels, the dipole and the work may therefore be far from a real surface's, and so may the line-up where the crystals hardly bond.", "The joined cell has rearranged, moving an atom of La in LaRh₂ by 1.7 Å, and another search could end elsewhere.", "The crystals have begun to react or mix, and the values include that. These atoms have lost at least half of their shortest bonds to their own crystal, and are bonded to the other: 1 La of LaRh₂ (from Rh to O)."]}, "run_times": ["structure search with the learned potential PET-MAD and D3 (195 atoms): 710 s on 16 vCPUs (AMD EPYC).", "r²SCAN+rVV10 potentials and edges of a bulk crystal in our DFT code (44 atoms): 11 s on 16 vCPUs (AMD EPYC).", "HSE06 band edges of a bulk crystal in our DFT code (44 atoms): 19 s on 60 vCPUs (AMD EPYC).", "r²SCAN+rVV10 relaxation of a slab in our DFT code (195 atoms): 15,420 s on 16 vCPUs (AMD EPYC).", "r²SCAN+rVV10 single point of a slab in our DFT code (195 atoms): 7,012 s on 16 vCPUs (Intel Xeon).", "r²SCAN+rVV10 relaxation of a slab in our DFT code, 6 runs (63 to 195 atoms): 90 to 3,986 s each on 16 vCPUs (AMD EPYC).", "r²SCAN+rVV10 single point of a slab in our DFT code, 4 runs (63 to 132 atoms): 87 to 107 s each on 16 vCPUs (AMD EPYC, Intel Xeon).", "r²SCAN+rVV10 single point of a slab in our DFT code, 2 runs (195 atoms): 209 to 386 s each on 60 vCPUs (AMD EPYC, Intel Xeon)."]}